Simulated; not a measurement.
{"material": "Pnma Ca₃SiO(110) on P2₁/c Ag₂SiS₃(10-1)", "family": "junctions of semiconductors and insulators", "design": {"substrate": "Ag2SiS3", "film": "Ca3SiO", "fit": 1}, "method": "One abrupt interface between two stoichiometric slabs in vacuum, at 0 K, with the film strained to the substrate. Indices are on the axes of each space group's standard setting. Each crystal was relaxed beforehand in r²SCAN+rVV10 in VASP. The learned potential PET-MAD ranked its faces and endings, and with D3 chose the arrangement, and but for magnetic metals and some other magnets set the film's thinning and inner displacements and each slab's far face, which DFT holds as they are. r²SCAN+rVV10 in our DFT code (PAW, 480 eV, dipole correction) relaxed up to 6 Å on each side of the interface, and the same atoms of each slab alone, for up to three pairs of endings. The values are those of the pair with the highest work of separation less the cost of its two cuts, which is the potential's less what the bare slabs gain in DFT. Band edges are those of the unstrained bulk crystals in HSE06, plus any spin–orbit shift from r²SCAN in VASP, lined up by the atoms' potentials in each slab's middle, and followed to the interface along any field there.", "check_against_measurements": {"summary": "The valence offsets were compared with published measurements on 103 pairs, whatever face was measured, and the conduction offsets on 40, many of them derived from measured gaps. They were 0.91 and 0.93 eV off (root mean square). Half of the valence offsets were within 0.38 eV, but 19 missed by over 1 eV, and the worst by 3.9 eV. Sorted afterwards, those with a face that is said to be made neutral by a partly filled plane, or with a warning of a field, did no better than predicting no change, and those with a gap of over 6 eV were about 1.2 eV off. The work and the dipole are unchecked. About a fifth of the library was added after this comparison: most of its magnets, ordered alloys and semimetals, every crystal of over 24 atoms, and those with Pr, Nd or a noble gas.", "properties": {"valence offset": {"bar": "missed, with a mean error in a change of 0.92 eV, against a bar of 0.35 and 1.76 for predicting no change", "least_change_taken_as_resolved": "0.95 eV"}, "conduction offset": {"bar": "missed, with a mean error in a change of 0.70 eV, against a bar of 0.35 and 1.42 for predicting no change", "least_change_taken_as_resolved": "0.95 eV"}}}, "warnings": ["Nothing tests how far the two crystals would react in time, or whether this interface could be grown. Other faces, endings or oxygen contents can give very different values."], "caution": "Some of these results are doubtful; see the notes after them.", "substrate": {"formula": "Ag2SiS3", "space_group": "P2_1/c", "lattice_lengths_A": [6.587, 6.612, 13.043], "face": "(10-1)", "cells_in_the_ending": 1, "outer_planes_before_relaxing": "Ag, S₂ at 0.7 Å, SiS at 1.4 Å, Ag₂ at 2.5 Å (the cut goes through a plane of S₃, and leaves it partly filled, with S₂)", "on_the_relaxed_bare_face": "each element's outermost atom lies at a depth of 0.0 Å for S, 0.1 Å for Ag and 0.8 Å for Si", "hse06_gap_eV": 2.51, "r2scan_rvv10_gap_without_spin_orbit_coupling_eV": 1.82, "spin_orbit_coupling_included": true, "bare_ionisation_energy_eV": 6.55, "bare_electron_affinity_eV": 4.04}, "film": {"formula": "Ca3SiO", "space_group": "Pnma", "lattice_lengths_A": [6.632, 9.374, 6.652], "face": "(110)", "cells_in_the_ending": 1, "outer_planes_before_relaxing": "Ca₃Si, O₂ at 1.5 Å, Ca₆Si₂ at 2.8 Å (the cut goes through a plane of Ca₆Si₂, and leaves it partly filled, with Ca₃Si)", "on_the_relaxed_bare_face": "each element's outermost atom lies at a depth of 0.0 Å for Ca, 0.1 Å for Si and 1.3 Å for O", "note": "The lattice lengths are the unstrained crystal's, and the bare levels the strained film's.", "hse06_gap_eV": 0.55, "r2scan_rvv10_gap_without_spin_orbit_coupling_eV": 0.27, "spin_orbit_coupling_included": false, "bare_ionisation_energy_eV": 2.55, "bare_electron_affinity_eV": 2.0}, "fit": "1 cell of Ca₃SiO(110) on 1 of Ag₂SiS₃(10-1), with [001] along [010], in 76.3 Å² and 162 atoms; the film is strained by +0.5% and −0.6% in the plane and +0.1% along its normal", "values": {"valence_offset_eV": 2.9, "conduction_offset_eV": 0.95, "work_of_separation_J_per_m2": 1.9, "shortest_distance_across_A": 2.42, "interface_dipole_eV": -1.09, "alignment": "a broken gap (type III), with the lower conduction edge in Ag₂SiS₃ and the higher valence edge in Ca₃SiO"}, "standard_errors": {"work_of_separation_J_per_m2": 0.01, "valence_offset_eV": 0.2, "conduction_offset_eV": 0.2, "interface_dipole_eV": 0.21, "shortest_distance_across_A": 0.01}, "definitions": {"valence_offset_eV": "The film's valence edge less the substrate's.", "conduction_offset_eV": "The film's conduction edge less the substrate's.", "work_of_separation_J_per_m2": "The energy to part the interface into two relaxed slabs, with the film still strained.", "shortest_distance_across_A": "The shortest distance between an atom of the substrate and one of the film.", "interface_dipole_eV": "How far joining raises the film's levels against the substrate's, from where a common vacuum level puts them.", "standard_errors": "Rough allowances for tied endings, a field in a slab, charge in r²SCAN's bands or a semimetal's gap on the k-mesh. They aren't statistical, and leave out the method's own error."}, "search": ["the learned potential PET-MAD, with D3's dispersion, relaxed 96 placings of 3 pairs of endings, and has a work of separation of 2.11 J/m² for this one", "Ag₂SiS₃ ends, before relaxing and in one cell of its face, in Ag, S₂ at 0.7 Å, SiS at 1.4 Å, Ag₂ at 2.5 Å (the cut goes through a plane of S₃, and leaves it partly filled, with S₂)", "Ca₃SiO ends, before relaxing and in one cell of its face, in Ca₃Si, O₂ at 1.5 Å, Ca₆Si₂ at 2.8 Å (the cut goes through a plane of Ca₆Si₂, and leaves it partly filled, with Ca₃Si)"], "other_endings": ["in the same DFT with Ca₃SiO ending in Ca₃Si, O₂ at 1.4 Å, Ca₆Si₂ at 2.8 Å (the cut goes through a plane of Ca₆Si₂, and leaves it partly filled, with Ca₃Si), which ranks 0.00 J/m² behind: valence offset +2.90 eV, conduction offset +0.94 eV, dipole −1.10 eV and work of separation 1.87 J/m², with a bare ionisation energy of 2.55 eV for Ca₃SiO and Si–Ag nearest across (its joined cell's furthest atom, of Ag, moved 2.42 Å; less sure, for charge in r²SCAN's own bands, a rearranged joined cell and the start of a reaction or of mixing)", "in the same DFT with Ca₃SiO ending in Ca₃Si, O₂ at 1.4 Å, Ca₆Si₂ at 2.7 Å (the cut goes through a plane of Ca₆Si₂, and leaves it partly filled, with Ca₃Si), which ranks 0.02 J/m² behind: valence offset +2.92 eV, conduction offset +0.97 eV, dipole −0.96 eV and work of separation 1.90 J/m², with a bare ionisation energy of 2.67 eV for Ca₃SiO and Si–Ag nearest across (its joined cell's furthest atom, of Ag, moved 2.48 Å; less sure, for charge in r²SCAN's own bands, a rearranged joined cell and the start of a reaction or of mixing)", "another pair of endings ties with the first, in this ranking or in the potential's alone, so its values could have come first"], "bonding": "shortest distance across 2.42 Å (Si–Ag, the film's atom first); contacts within 1.17 times their covalent radii and 0.7 Å of both atoms' shortest: Si–Ag 5.2 per nm² at 2.42–2.65 Å, Ca–S 11.8 per nm² at 2.76–3.09 Å, Ca–Ag 3.9 per nm² at 3.02–3.06 Å", "structure": {"cell_A": [[6.612, 0.0, 0.0], [0.0, 11.539, 0.0], [0.0, 0.0, 57.6]], "symbols": "Ag S S S Si Ag Ag Ag Si S S S S S S Si Ag Ag Ag Ag Si S S S S S S Si Ag Ag Ag Ag Si S S S S S S Si Ag Ag Ag Ag Si S S S S S S Si Ag Ag Ag Ag Si S S S S S S Si Ag Ag Ag Si S S S Ag Ca Si Ca Ca O O Ca Ca Si Ca Ca Si Ca Ca O O Ca Ca Si Ca Ca Si Ca Ca O O Ca Ca Si Ca Ca Si Ca Ca O O Ca Ca Si Ca Ca Si Ca Ca O O Ca Ca Si Ca Ca Si Ca Ca O O Ca Ca Si Ca Ca Si Ca Ca O O Ca Ca Si Ca Ca Si Ca Ca O O Ca Ca Si Ca Ca Si Ca Ca O O Ca Ca Si Ca", "substrate_atoms": 72, "positions_from_the_learned_potential_A": [[2.66, 9.86, 6.65], [4.88, 8.89, 6.58], [4.2, 0.82, 6.53], [0.83, 11.3, 7.22], [5.29, 10.81, 7.32], [3.35, 1.84, 8.6], [3.8, 8.37, 8.9], [0.91, 3.63, 9.67], [0.85, 11.02, 9.36], [5.34, 10.75, 9.55], [5.0, 3.42, 9.74], [5.48, 6.8, 9.92], [1.85, 9.32, 10.11], [1.56, 1.22, 10.34], [2.25, 5.5, 10.56], [4.41, 5.21, 10.67], [3.84, 0.48, 11.1], [0.19, 8.0, 11.69], [6.21, 2.49, 11.89], [2.57, 9.78, 12.53], [2.28, 5.27, 12.74], [4.44, 4.98, 12.87], [4.98, 9.27, 13.08], [4.6, 1.23, 13.3], [1.29, 3.56, 13.43], [1.68, 7.07, 13.65], [1.13, 11.35, 13.87], [5.59, 11.06, 13.99], [5.88, 6.56, 14.21], [3.08, 2.45, 14.96], [3.53, 8.25, 15.06], [0.73, 4.15, 15.82], [1.03, 11.18, 16.04], [5.48, 10.89, 16.16], [4.94, 3.64, 16.37], [5.32, 7.14, 16.59], [2.01, 9.47, 16.72], [1.63, 1.44, 16.94], [2.18, 5.72, 17.16], [4.33, 5.43, 17.28], [4.04, 0.93, 17.5], [0.22, 8.36, 18.26], [6.39, 2.62, 18.35], [2.57, 10.05, 19.11], [2.28, 5.55, 19.33], [4.44, 5.26, 19.45], [4.98, 9.55, 19.66], [4.6, 1.51, 19.88], [1.29, 3.84, 20.01], [1.68, 7.34, 20.23], [1.13, 0.09, 20.45], [5.59, 11.34, 20.57], [5.88, 6.84, 20.79], [3.28, 2.91, 21.57], [3.4, 8.71, 21.52], [0.59, 3.89, 22.39], [1.01, 11.54, 22.61], [5.5, 11.17, 22.73], [4.91, 3.91, 23.43], [5.02, 7.55, 23.1], [2.09, 9.91, 23.52], [1.62, 1.73, 23.6], [2.01, 5.7, 23.71], [4.2, 5.82, 23.9], [3.78, 10.73, 25.21], [0.88, 7.8, 22.99], [6.4, 0.94, 25.15], [2.13, 5.64, 25.89], [4.19, 6.25, 26.05], [1.93, 3.73, 26.68], [0.77, 6.83, 26.91], [4.62, 9.29, 27.61], [3.79, 2.87, 50.8], [4.85, 0.23, 50.94], [1.29, 0.29, 51.07], [3.73, 9.08, 51.02], [1.81, 2.08, 49.77], [4.96, 7.99, 49.65], [3.14, 0.79, 48.41], [0.03, 6.87, 48.81], [1.8, 9.65, 48.5], [1.85, 3.9, 48.32], [5.43, 9.89, 48.53], [4.92, 4.18, 48.32], [3.49, 7.05, 48.29], [6.39, 1.54, 48.54], [4.99, 0.23, 47.08], [1.66, 5.97, 47.19], [3.4, 10.58, 45.85], [0.0, 4.95, 45.87], [5.02, 7.92, 45.7], [4.77, 2.15, 45.77], [1.43, 7.92, 45.84], [1.65, 2.14, 45.74], [3.33, 5.18, 45.68], [0.01, 10.93, 45.66], [1.69, 9.85, 44.43], [5.0, 4.08, 44.43], [3.38, 8.77, 43.2], [6.58, 2.94, 43.12], [1.71, 6.02, 43.1], [1.92, 0.24, 43.08], [5.22, 6.0, 43.07], [5.01, 0.22, 43.06], [3.28, 3.3, 43.04], [0.08, 9.0, 42.95], [5.0, 7.93, 41.72], [1.69, 2.16, 41.72], [3.31, 6.85, 40.49], [0.11, 1.01, 40.4], [4.99, 4.1, 40.39], [4.78, 9.85, 40.37], [1.47, 4.08, 40.36], [1.69, 9.83, 40.35], [3.41, 1.38, 40.33], [0.01, 7.08, 40.24], [1.69, 6.0, 39.01], [5.0, 0.23, 39.01], [3.38, 4.93, 37.78], [6.58, 10.63, 37.69], [1.71, 2.17, 37.67], [1.92, 7.93, 37.66], [5.22, 2.15, 37.65], [5.01, 7.91, 37.64], [3.28, 10.99, 37.62], [0.08, 5.15, 37.53], [5.0, 4.08, 36.3], [1.69, 9.85, 36.3], [3.31, 3.0, 35.07], [0.11, 8.7, 34.98], [4.99, 0.25, 34.96], [4.78, 6.01, 34.95], [1.47, 0.23, 34.94], [1.69, 5.98, 34.93], [3.41, 9.07, 34.9], [0.01, 3.23, 34.82], [1.69, 2.15, 33.59], [5.0, 7.92, 33.59], [3.39, 1.14, 32.38], [6.53, 6.78, 32.06], [1.68, 9.85, 32.36], [1.86, 4.07, 32.13], [5.19, 9.84, 32.29], [4.99, 4.08, 32.32], [3.23, 7.14, 32.19], [0.07, 1.26, 32.2], [5.0, 0.21, 30.97], [1.77, 6.0, 30.66], [3.24, 10.78, 29.76], [0.48, 4.7, 29.04], [4.98, 8.0, 29.72], [4.93, 2.15, 29.59], [1.64, 8.0, 29.33], [1.77, 2.01, 29.93], [3.77, 5.2, 29.51], [6.6, 10.81, 29.53], [1.65, 10.11, 28.2], [5.17, 3.96, 28.37], [4.86, 3.43, 26.32], [1.96, 0.98, 27.25], [5.04, 0.26, 27.02], [0.79, 9.52, 26.25]], "relaxed_positions_A": [[2.66, 9.86, 6.65], [4.88, 8.89, 6.58], [4.2, 0.82, 6.53], [0.83, 11.3, 7.22], [5.29, 10.81, 7.32], [3.35, 1.84, 8.6], [3.8, 8.37, 8.9], [0.91, 3.63, 9.67], [0.85, 11.02, 9.36], [5.34, 10.75, 9.55], [5.0, 3.42, 9.74], [5.48, 6.8, 9.92], [1.85, 9.32, 10.11], [1.56, 1.22, 10.34], [2.25, 5.5, 10.56], [4.41, 5.21, 10.67], [3.84, 0.48, 11.1], [0.19, 8.0, 11.69], [6.21, 2.49, 11.89], [2.57, 9.78, 12.53], [2.28, 5.27, 12.74], [4.44, 4.98, 12.87], [4.98, 9.27, 13.08], [4.6, 1.23, 13.3], [1.29, 3.56, 13.43], [1.68, 7.07, 13.65], [1.13, 11.35, 13.87], [5.59, 11.06, 13.99], [5.88, 6.56, 14.21], [3.08, 2.45, 14.96], [3.53, 8.25, 15.06], [0.73, 4.15, 15.82], [1.03, 11.18, 16.04], [5.48, 10.89, 16.16], [4.94, 3.64, 16.37], [5.32, 7.14, 16.59], [2.01, 9.47, 16.72], [1.63, 1.44, 16.94], [2.18, 5.72, 17.16], [4.33, 5.43, 17.28], [4.04, 0.93, 17.5], [0.22, 8.36, 18.26], [6.39, 2.62, 18.35], [2.57, 10.05, 19.11], [2.28, 5.55, 19.33], [4.44, 5.26, 19.45], [4.98, 9.55, 19.66], [4.6, 1.51, 19.88], [1.29, 3.84, 20.01], [1.68, 7.34, 20.23], [1.13, 0.09, 20.45], [5.59, 11.34, 20.57], [5.88, 6.84, 20.79], [3.29, 2.85, 21.64], [3.33, 8.8, 21.57], [0.61, 3.88, 22.42], [1.01, 11.55, 22.63], [5.49, 11.22, 22.72], [4.91, 3.91, 23.41], [5.0, 7.55, 23.04], [2.05, 9.93, 23.56], [1.68, 1.75, 23.57], [2.0, 5.7, 23.72], [4.19, 5.82, 23.89], [3.8, 10.75, 25.24], [0.86, 7.83, 23.06], [6.41, 0.96, 25.17], [2.15, 5.63, 25.93], [4.22, 6.26, 26.02], [1.96, 3.74, 26.76], [0.8, 6.83, 26.96], [4.61, 9.23, 27.6], [3.78, 2.85, 50.85], [4.85, 0.21, 50.99], [1.28, 0.27, 51.11], [3.73, 9.06, 51.06], [1.81, 2.06, 49.82], [4.96, 7.97, 49.7], [3.14, 0.77, 48.45], [0.03, 6.85, 48.86], [1.8, 9.63, 48.55], [1.85, 3.88, 48.37], [5.43, 9.87, 48.58], [4.91, 4.16, 48.36], [3.49, 7.03, 48.33], [6.39, 1.52, 48.59], [4.99, 0.21, 47.13], [1.66, 5.95, 47.24], [3.4, 10.56, 45.89], [-0.0, 4.94, 45.92], [5.01, 7.9, 45.74], [4.77, 2.13, 45.82], [1.43, 7.9, 45.89], [1.64, 2.12, 45.78], [3.33, 5.17, 45.73], [0.0, 10.91, 45.71], [1.69, 9.83, 44.48], [5.0, 4.06, 44.48], [3.38, 8.76, 43.25], [6.58, 2.92, 43.16], [1.7, 6.0, 43.14], [1.92, 0.22, 43.12], [5.22, 5.98, 43.12], [5.01, 0.2, 43.11], [3.28, 3.28, 43.09], [0.08, 8.98, 43.0], [5.0, 7.91, 41.77], [1.69, 2.14, 41.77], [3.31, 6.83, 40.53], [0.11, 0.99, 40.45], [4.99, 4.08, 40.43], [4.78, 9.84, 40.42], [1.47, 4.06, 40.41], [1.69, 9.81, 40.4], [3.41, 1.36, 40.37], [0.0, 7.06, 40.29], [1.69, 5.98, 39.06], [5.0, 0.21, 39.06], [3.38, 4.91, 37.82], [6.58, 10.61, 37.74], [1.7, 2.15, 37.72], [1.92, 7.91, 37.7], [5.22, 2.13, 37.69], [5.01, 7.89, 37.69], [3.28, 10.97, 37.66], [0.08, 5.13, 37.58], [5.0, 4.06, 36.35], [1.69, 9.83, 36.35], [3.31, 2.98, 35.11], [0.11, 8.68, 35.03], [4.99, 0.23, 35.01], [4.78, 5.99, 34.99], [1.47, 0.21, 34.99], [1.69, 5.97, 34.98], [3.41, 9.05, 34.95], [0.0, 3.21, 34.87], [1.69, 2.13, 33.64], [5.0, 7.9, 33.64], [3.38, 1.13, 32.42], [6.54, 6.78, 32.12], [1.68, 9.81, 32.33], [1.84, 4.06, 32.19], [5.16, 9.84, 32.35], [5.0, 4.07, 32.31], [3.22, 7.1, 32.27], [0.06, 1.24, 32.27], [5.0, 0.21, 31.0], [1.76, 6.0, 30.7], [3.25, 10.78, 29.81], [0.45, 4.73, 29.11], [4.96, 8.01, 29.74], [4.93, 2.18, 29.67], [1.66, 8.02, 29.43], [1.76, 2.02, 29.93], [3.75, 5.19, 29.58], [6.62, 10.82, 29.62], [1.66, 10.17, 28.22], [5.15, 3.97, 28.4], [4.85, 3.43, 26.38], [1.95, 0.91, 27.31], [5.08, 0.24, 27.05], [0.77, 9.52, 26.34]], "largest_force_eV_per_A": 0.02}, "notes_on_the_results": {"warnings": ["Ag₂SiS₃'s bare levels, and so the dipole, are those of its partly filled plane, and may be far from a real surface's. So may the line-up, where the crystals hardly bond.", "Ca₃SiO's bare levels, and so the dipole, are those of its partly filled plane, and may be far from a real surface's. So may the line-up, where the crystals hardly bond.", "In r²SCAN's narrower gaps the two crystals' bands overlap, so charge that passes between them may make the offsets too small.", "The joined cell has rearranged, moving an atom of Ag in Ag₂SiS₃ by 2.5 Å and an atom of Ca in Ca₃SiO by 1.9 Å, and another search could end elsewhere.", "The crystals have begun to react or mix, and the values include that. These atoms have lost at least half of their shortest bonds to their own crystal, and are bonded to the other: 1 Ag of Ag₂SiS₃ (from S to Si)."]}, "run_times": ["structure search with the learned potential PET-MAD and D3 (162 atoms): 824 s on 16 vCPUs (AMD EPYC).", "r²SCAN+rVV10 potentials and edges of a bulk crystal in our DFT code, 2 runs (20 to 24 atoms): 6 to 13 s each on 16 vCPUs (AMD EPYC).", "HSE06 band edges of a bulk crystal in our DFT code, 2 runs (20 to 24 atoms): 9 to 30 s each on 60 vCPUs (AMD EPYC).", "r²SCAN+rVV10 relaxation of a slab in our DFT code, 7 runs (72 to 162 atoms): 97 to 1,543 s each on 16 vCPUs (AMD EPYC).", "r²SCAN+rVV10 single point of a slab in our DFT code, 7 runs (72 to 162 atoms): 31 to 503 s each on 16 vCPUs (AMD EPYC, Intel Xeon)."]}